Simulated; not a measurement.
{"formula": "CaPt5Sb2", "space_group": "Immm", "property": "plasma frequency and Fermi velocity", "method": {"name": "r²SCAN", "program": "The DFT code and BoltzTraP2 26.3.1", "known_error": "In our tests on 28 metals, its plasma frequencies missed the measured ones by 13% in the median and were mostly too high, most of all in the magnets Fe and FeSn, at 1.7 and 2.6 times the measured."}, "notes": ["BoltzTraP2 interpolated the bands from 5503 irreducible k-points. The sums over the Fermi surface are at 300 K, without spin–orbit coupling. The plasma frequency is Drude's, unscreened. All electrons are taken to have one mean free path λ, which isn't calculated. Correlations that make electrons heavier are left out."], "structure": {"cell": {"a": 4.055, "b": 7.266, "c": 10.636}, "sites": [["Ca", "2a", 0, 0, 0], ["Pt", "2d", 0.5, 0, 0.5], ["Pt", "8l", 0, 0.1967, 0.3695], ["Sb", "4j", 0.5, 0, 0.2513]], "relaxed_in": "r²SCAN", "starting_structure": "a guess, made by putting other elements into a known structure and scaling its cell"}, "values": {"plasma_frequency_eV": 3.66, "rms_fermi_velocity_1e5_m_per_s": 3.62, "resistivity_times_mean_free_path_1e-16_ohm_m2": 15.1, "lowest_plasma_frequency_eV": 3.49, "highest_plasma_frequency_eV": 3.87, "resistivity_times_mean_free_path_along_best_axis_1e-16_ohm_m2": 14.6, "resistivity_times_mean_free_path_along_worst_axis_1e-16_ohm_m2": 15.7}, "ground_state": {"method": "r²SCAN", "program": "dft", "energy_above_hull_meV_per_atom": 137, "magnetic_order": "none"}, "notes_on_the_results": {"notes": ["The plasma frequency is 3.87 eV along c, 3.61 along b and 3.49 along a, with a root mean square of 3.66. On their own k-mesh, these sums have 0.77 states per eV and atom at the Fermi level.", "The resistivity times λ is 14.6 × 10⁻¹⁶ Ω m² along b, 15.2 along c and 15.7 along a, with a harmonic mean of 15.1."]}, "run_times": {"this_property": ["r²SCAN single point with band energies (8 atoms, 288 k-points, bands at 98 k-points): 18 s on 4 vCPUs (AMD EPYC).", "r²SCAN single point with band energies, 12 runs (8 atoms, 288 k-points): from 13 s (bands at 244 k-points) to 29 s (bands at 1,376 k-points) on 16 vCPUs, summing to 4.3 min.", "BoltzTraP2, band interpolation and Boltzmann transport, 4 runs (8 atoms, 6 bands): from 3 s (98 irreducible k-points) to 22 s (1,976 irreducible k-points) on 4 vCPUs (AMD EPYC), summing to 34 s.", "BoltzTraP2, band interpolation and Boltzmann transport (8 atoms, 6 bands, 5,503 irreducible k-points): 93 s on 32 vCPUs (AMD EPYC).", "Together these used 2.0 vCPU-hours."]}}